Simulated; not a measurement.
{"series": "Adsorption of AlCl3 on H-ended (100) faces, beyond DFT", "what_changes": "the semiconductor", "about": "These values are gathered from the members' own records, and the series may have further members that aren't given here. A pair of members is compared in the methods that have both. The methods disagree on it if two put it in opposite orders, each by more than any stated margin, and it's otherwise too close to tell if one is within that margin. Signs are counted likewise. A percentage is null where the mean size is within the margin. Agreement between methods doesn't show that they're right.", "quantities": [{"quantity": "adsorption energy, in eV", "methods_and_checks": ["Plane-wave PAW DFT, with one adsorbate in a periodic slab's cell. A learned potential proposed the poses, r²SCAN+rVV10 relaxed the best, and the other functionals took its lowest structure, which they relaxed again on metals and left as it was elsewhere, so another form may be lower in them. Each value is for the lowest structure found in which the adsorbate stays whole, counted from the clean slab and the free adsorbate, and is negative for binding. A member that reacted in every start, or in effect in its lowest structure, is missing. Reactions weren't searched for and no barrier was calculated, so a member with no remark on a lower product may be only metastable too. Members can also differ in their cell, as each one's coverage shows, and unlike surfaces in their slab's thickness and in how fully they're ended. The methods beyond DFT are single points on r²SCAN+rVV10's structures. The RPA takes the whole slab and PBEsol's orbitals, and rSE adds renormalised single excitations. A CCSD(T)-corrected value is RPA+rSE's on the slab, or failing that r²SCAN+rVV10's, plus CCSD(T)'s difference from it on a capped cluster."], "members": [{"member": "diamond(100)-(2×1), with one H on each dimer atom", "note": "1.0 per nm²; no bond to the surface; counted from the monomer, though its vapour can be largely dimers; in r²SCAN+rVV10 its class is unchecked against measurements; in CCSD(T) its class is unchecked against measurements", "CCSD(T)-corrected": -0.38, "RPA+rSE": -0.43, "RPA": -0.28, "r²SCAN+rVV10": -0.47, "rev-vdW-DF2": -0.39, "RPBE-D3": -0.43, "HSE06-D3": -0.53, "ωB97M-V": -0.53}, {"member": "Si(100)-(2×1), with one H on each dimer atom", "note": "0.8 per nm²; Al bonded to the surface's H at 1.80 Å; counted from the monomer, though its vapour can be largely dimers; in r²SCAN+rVV10 its class is unchecked against measurements; in CCSD(T) its class is unchecked against measurements", "CCSD(T)-corrected": -0.74, "RPA+rSE": -0.77, "RPA": -0.61, "r²SCAN+rVV10": -0.74, "rev-vdW-DF2": -0.69, "RPBE-D3": -0.66, "HSE06-D3": -0.93, "ωB97M-V": -0.81}, {"member": "Si₀.₅Ge₀.₅(100)-(2×1), with one H on each dimer atom", "note": "0.8 per nm²; Al bonded to the surface's H at 1.80 Å; counted from the monomer, though its vapour can be largely dimers; in r²SCAN+rVV10 its class is unchecked against measurements; in RPA+rSE its class is unchecked against measurements", "RPA+rSE": -0.83, "RPA": -0.68, "r²SCAN+rVV10": -0.82, "rev-vdW-DF2": -0.77, "RPBE-D3": -0.78, "HSE06-D3": -0.99, "ωB97M-V": -0.85}, {"member": "Ge(100)-(2×1), with one H on each dimer atom", "note": "0.8 per nm²; Al bonded to the surface's H at 1.78 Å; counted from the monomer, though its vapour can be largely dimers; in r²SCAN+rVV10 its class is unchecked against measurements; in RPA+rSE its class is unchecked against measurements", "RPA+rSE": -0.9, "RPA": -0.75, "r²SCAN+rVV10": -0.87, "rev-vdW-DF2": -0.79, "RPBE-D3": -0.8, "HSE06-D3": -1.05, "ωB97M-V": -0.91}], "agreement": {"margin": 0.05, "all methods": {"on_each_member's_sign": {"agree": 4, "disagree": 0}, "on_each_pair's_order": {"agree": 4, "disagree": 0, "too_close_to_tell": 2}}, "RPA against RPA+rSE": {"on_each_member's_sign": {"agree": 4, "disagree": 0}, "on_each_pair's_order": {"agree": 6, "disagree": 0}, "mean_difference": 0.152, "mean_absolute_difference_as_percent_of_the_mean_size": 20.8, "mean_absolute_difference_in_changes_between_members_as_percent_of_their_mean_size": 2.0}, "r²SCAN+rVV10 against RPA+rSE": {"on_each_member's_sign": {"agree": 4, "disagree": 0}, "on_each_pair's_order": {"agree": 5, "disagree": 0, "too_close_to_tell": 1}, "mean_difference": 0.0075, "mean_absolute_difference_as_percent_of_the_mean_size": 3.8, "mean_absolute_difference_in_changes_between_members_as_percent_of_their_mean_size": 15.6}, "rev-vdW-DF2 against RPA+rSE": {"on_each_member's_sign": {"agree": 4, "disagree": 0}, "on_each_pair's_order": {"agree": 5, "disagree": 0, "too_close_to_tell": 1}, "mean_difference": 0.0725, "mean_absolute_difference_as_percent_of_the_mean_size": 9.9, "mean_absolute_difference_in_changes_between_members_as_percent_of_their_mean_size": 15.6}, "RPBE-D3 against RPA+rSE": {"on_each_member's_sign": {"agree": 4, "disagree": 0}, "on_each_pair's_order": {"agree": 5, "disagree": 0, "too_close_to_tell": 1}, "mean_difference": 0.065, "mean_absolute_difference_as_percent_of_the_mean_size": 8.9, "mean_absolute_difference_in_changes_between_members_as_percent_of_their_mean_size": 25.9}, "HSE06-D3 against RPA+rSE": {"on_each_member's_sign": {"agree": 4, "disagree": 0}, "on_each_pair's_order": {"agree": 6, "disagree": 0}, "mean_difference": -0.143, "mean_absolute_difference_as_percent_of_the_mean_size": 19.5, "mean_absolute_difference_in_changes_between_members_as_percent_of_their_mean_size": 12.9}, "ωB97M-V against RPA+rSE": {"on_each_member's_sign": {"agree": 4, "disagree": 0}, "on_each_pair's_order": {"agree": 5, "disagree": 0, "too_close_to_tell": 1}, "mean_difference": -0.0425, "mean_absolute_difference_as_percent_of_the_mean_size": 5.8, "mean_absolute_difference_in_changes_between_members_as_percent_of_their_mean_size": 19.7}, "CCSD(T)-corrected against RPA+rSE": {"on_each_member's_sign": {"agree": 2, "disagree": 0}, "on_each_pair's_order": {"agree": 1, "disagree": 0}, "mean_difference": 0.04, "mean_absolute_difference_as_percent_of_the_mean_size": 6.7, "mean_absolute_difference_in_changes_between_members_as_percent_of_their_mean_size": 5.9}}}]}